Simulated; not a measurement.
{"series": "On α-PdCl₂(110), one Pd atom takes 2 of a neutral base", "what_changes": "the ligand", "about": "These values are gathered from the members' own records, and the series may have further members that aren't given here. A pair of members is compared in the methods that have both. The methods disagree on it if two put it in opposite orders, each by more than any stated margin, and it's otherwise too close to tell if one is within that margin. Signs are counted likewise. A percentage is null where the mean size is within the margin. Agreement between methods doesn't show that they're right.", "quantities": [{"quantity": "the energy to take up the last ligand, in eV", "methods_and_checks": ["A model of a step in thermal atomic layer etching. Materials and reagents are varied systematically, so this pair needn't be a known or workable etch. Each value is the energy of its equation's right side less the left, so a large positive one is a very unfavourable step. What isn't in square brackets is a gas. Each gas is the one written molecule, though some would condense or form dimers, as those of Al and Ga do strongly. Plane-wave PAW DFT, with no zero-point terms. Learned potentials proposed the structures, r²SCAN+rVV10 converged them, and any other method is a single point on those. RPBE has no dispersion term, so can put a state that dispersion binds, as it does a large adsorbed molecule, far too high. This sort of step hasn't been checked against measurements on surfaces. With two or more ligands on the atom, one search alone can miss a far lower form. "], "members": [{"member": "CH₃CN", "note": "[Pd with 1 CH₃CN] + CH₃CN → [Pd with 2 CH₃CN]. By a learned potential, the surface with 1 CH₃CN on its Pd atom is metastable by about 0.4 eV.", "r²SCAN+rVV10": -0.74, "HSE06-D3(BJ)": -0.57, "rev-vdW-DF2": -0.61, "RPBE": 0.21}, {"member": "CO", "note": "[Pd with 1 CO] + CO → [Pd with 2 CO]. By a learned potential, the surface with 2 CO on its Pd atom is metastable by about 0.5 eV.", "r²SCAN+rVV10": -0.67, "HSE06-D3(BJ)": -0.44, "rev-vdW-DF2": -0.59, "RPBE": -0.1}, {"member": "NH₃", "note": "[Pd with 1 NH₃] + NH₃ → [Pd with 2 NH₃]. With 1 NH₃, 1 of the surface's own Cl has gone to a new site, and that state's energy includes this, on which the methods can differ much. With 2 NH₃, 1 of the surface's own Cl has gone to a new site, and that state's energy includes this, on which the methods can differ much.", "r²SCAN+rVV10": -1.25, "HSE06-D3(BJ)": -1.19, "rev-vdW-DF2": -1.24, "RPBE": -1.31}, {"member": "NMe₃", "note": "[Pd with 1 NMe₃] + NMe₃ → [Pd with 2 NMe₃]. With 2 NMe₃, 1 of the surface's own Cl has gone to a new site, and that state's energy includes this, on which the methods can differ much. NMe₃ is trimethylamine. By a learned potential, the surface with 2 NMe₃ on its Pd atom is metastable by about 0.6 eV.", "r²SCAN+rVV10": -0.54, "HSE06-D3(BJ)": -0.42, "rev-vdW-DF2": -0.49, "RPBE": 0.34}, {"member": "N₂H₄", "note": "[Pd with 1 N₂H₄] + N₂H₄ → [Pd with 2 N₂H₄]. With 2 N₂H₄, the Pd atom has moved 2.0 Å from its site, and is already partly removed.", "r²SCAN+rVV10": -1.8, "HSE06-D3(BJ)": -1.71, "rev-vdW-DF2": -1.66}, {"member": "PEt₃", "note": "[Pd with 1 PEt₃] + PEt₃ → [Pd with 2 PEt₃]. PEt₃ is triethylphosphine.", "r²SCAN+rVV10": -1.94, "HSE06-D3(BJ)": -1.94, "rev-vdW-DF2": -1.8, "RPBE": -0.3}, {"member": "PMe₃", "note": "[Pd with 1 PMe₃] + PMe₃ → [Pd with 2 PMe₃]. With 2 PMe₃, 1 of the surface's own Cl has gone to a new site, and that state's energy includes this, on which the methods can differ much. PMe₃ is trimethylphosphine. By a learned potential, the surface with 2 PMe₃ on its Pd atom is metastable by about 0.3 eV.", "r²SCAN+rVV10": -1.66, "HSE06-D3(BJ)": -1.67, "rev-vdW-DF2": -1.53, "RPBE": -0.78}, {"member": "THF", "note": "[Pd with 1 THF] + THF → [Pd with 2 THF]. THF is tetrahydrofuran. By a learned potential, the surface with 2 THF on its Pd atom is metastable by about 0.7 eV.", "r²SCAN+rVV10": -0.7, "HSE06-D3(BJ)": -0.56, "rev-vdW-DF2": -0.6, "RPBE": 0.35}]}, {"quantity": "the energy for the atom to leave with its ligands, in eV", "methods_and_checks": ["A model of a step in thermal atomic layer etching. Materials and reagents are varied systematically, so this pair needn't be a known or workable etch. Each value is the energy of its equation's right side less the left, so a large positive one is a very unfavourable step. What isn't in square brackets is a gas. Each gas is the one written molecule, though some would condense or form dimers, as those of Al and Ga do strongly. Plane-wave PAW DFT, with no zero-point terms. Learned potentials proposed the structures, r²SCAN+rVV10 converged them, and any other method is a single point on those. RPBE has no dispersion term, so can put a state that dispersion binds, as it does a large adsorbed molecule, far too high. This sort of step hasn't been checked against measurements on surfaces. With two or more ligands on the atom, one search alone can miss a far lower form. "], "members": [{"member": "CH₃CN", "note": "[Pd with 2 CH₃CN] → [vacancy] + PdCl₂(CH₃CN)₂. By a learned potential, the surface with 2 CH₃CN on its Pd atom is metastable by about 0.2 eV. In r²SCAN+rVV10 the vacancy can heal by 1.3 eV.", "r²SCAN+rVV10": 3.2, "HSE06-D3(BJ)": 3.39, "rev-vdW-DF2": 2.63, "RPBE": 0.11}, {"member": "CO", "note": "[Pd with 2 CO] → [vacancy] + PdCl₂(CO)₂. By a learned potential, the surface with 2 CO on its Pd atom is metastable by about 0.5 eV. In r²SCAN+rVV10 the vacancy can heal by 1.3 eV.", "r²SCAN+rVV10": 2.83, "HSE06-D3(BJ)": 3.04, "rev-vdW-DF2": 2.3, "RPBE": 0.08}, {"member": "NH₃", "note": "[Pd with 2 NH₃] → [vacancy] + PdCl₂(NH₃)₂. With 2 NH₃, 1 of the surface's own Cl has gone to a new site, and that state's energy includes this, on which the methods can differ much. In r²SCAN+rVV10 the vacancy can heal by 1.3 eV.", "r²SCAN+rVV10": 3.25, "HSE06-D3(BJ)": 3.51, "rev-vdW-DF2": 2.84, "RPBE": 1.25}, {"member": "NMe₃", "note": "[Pd with 2 NMe₃] → [vacancy] + PdCl₂(NMe₃)₂. With 2 NMe₃, 1 of the surface's own Cl has gone to a new site, and that state's energy includes this, on which the methods can differ much. By a learned potential, the surface with 2 NMe₃ on its Pd atom is metastable by about 0.6 eV. In r²SCAN+rVV10 the vacancy can heal by 1.3 eV.", "r²SCAN+rVV10": 2.58, "HSE06-D3(BJ)": 2.84, "rev-vdW-DF2": 2.15, "RPBE": -0.22}, {"member": "N₂H₄", "note": "[Pd with 2 N₂H₄] → [vacancy] + PdCl₂(N₂H₄)₂. With 2 N₂H₄, the Pd atom has moved 2.0 Å from its site, and is already partly removed. In r²SCAN+rVV10 the vacancy can heal by 1.3 eV.", "r²SCAN+rVV10": 3.78, "HSE06-D3(BJ)": 4.0, "rev-vdW-DF2": 3.24, "RPBE": 0.69}, {"member": "PEt₃", "note": "[Pd with 2 PEt₃] → [vacancy] + PdCl₂(PEt₃)₂. In r²SCAN+rVV10 the vacancy can heal by 1.3 eV.", "r²SCAN+rVV10": 3.5, "HSE06-D3(BJ)": 3.83, "rev-vdW-DF2": 2.95, "RPBE": -0.39}, {"member": "PMe₃", "note": "[Pd with 2 PMe₃] → [vacancy] + PdCl₂(PMe₃)₂. With 2 PMe₃, 1 of the surface's own Cl has gone to a new site, and that state's energy includes this, on which the methods can differ much. By a learned potential, the surface with 2 PMe₃ on its Pd atom is metastable by about 0.3 eV. In r²SCAN+rVV10 the vacancy can heal by 1.3 eV.", "r²SCAN+rVV10": 3.26, "HSE06-D3(BJ)": 3.58, "rev-vdW-DF2": 2.72, "RPBE": 0.07}, {"member": "THF", "note": "[Pd with 2 THF] → [vacancy] + PdCl₂(THF)₂. By a learned potential, the surface with 2 THF on its Pd atom is metastable by about 0.7 eV. In r²SCAN+rVV10 the vacancy can heal by 1.3 eV.", "r²SCAN+rVV10": 3.43, "HSE06-D3(BJ)": 3.69, "rev-vdW-DF2": 2.93, "RPBE": 0.16}], "agreement": {"margin": 0.03, "all methods but RPBE": {"on_each_member's_sign": {"agree": 8, "disagree": 0}, "on_each_pair's_order": {"agree": 26, "disagree": 1, "too_close_to_tell": 1}}, "all methods": {"on_each_member's_sign": {"agree": 6, "disagree": 2}, "on_each_pair's_order": {"agree": 16, "disagree": 10, "too_close_to_tell": 2}}, "HSE06-D3(BJ) against r²SCAN+rVV10": {"on_each_member's_sign": {"agree": 8, "disagree": 0}, "on_each_pair's_order": {"agree": 27, "disagree": 0, "too_close_to_tell": 1}, "mean_difference": 0.256, "mean_absolute_difference_as_percent_of_the_mean_size": 7.9, "mean_absolute_difference_in_changes_between_members_as_percent_of_their_mean_size": 13.3}, "rev-vdW-DF2 against r²SCAN+rVV10": {"on_each_member's_sign": {"agree": 8, "disagree": 0}, "on_each_pair's_order": {"agree": 26, "disagree": 0, "too_close_to_tell": 2}, "mean_difference": -0.509, "mean_absolute_difference_as_percent_of_the_mean_size": 15.8, "mean_absolute_difference_in_changes_between_members_as_percent_of_their_mean_size": 14.9}, "RPBE against r²SCAN+rVV10": {"on_each_member's_sign": {"agree": 6, "disagree": 2}, "on_each_pair's_order": {"agree": 16, "disagree": 9, "too_close_to_tell": 3}, "mean_difference": -3.01, "mean_absolute_difference_as_percent_of_the_mean_size": 93.2, "mean_absolute_difference_in_changes_between_members_as_percent_of_their_mean_size": 136.5}}}, {"quantity": "the energy of the whole removal from this site, in eV", "methods_and_checks": ["A model of a step in thermal atomic layer etching. Materials and reagents are varied systematically, so this pair needn't be a known or workable etch. Each value is the energy of its equation's right side less the left, so a large positive one is a very unfavourable step. What isn't in square brackets is a gas. Each gas is the one written molecule, though some would condense or form dimers, as those of Al and Ga do strongly. Plane-wave PAW DFT, with no zero-point terms. Learned potentials proposed the structures, r²SCAN+rVV10 converged them, and any other method is a single point on those. RPBE has no dispersion term, so can put a state that dispersion binds, as it does a large adsorbed molecule, far too high. This sort of step hasn't been checked against measurements on surfaces. With two or more ligands on the atom, one search alone can miss a far lower form. "], "members": [{"member": "CH₃CN", "note": "[surface] + 2 CH₃CN → [vacancy] + PdCl₂(CH₃CN)₂. In r²SCAN+rVV10 the vacancy can heal by 1.3 eV.", "r²SCAN+rVV10": 2.39, "HSE06-D3(BJ)": 2.81, "rev-vdW-DF2": 1.9, "RPBE": 0.33}, {"member": "CO", "note": "[surface] + 2 CO → [vacancy] + PdCl₂(CO)₂. In r²SCAN+rVV10 the vacancy can heal by 1.3 eV.", "r²SCAN+rVV10": 1.93, "HSE06-D3(BJ)": 2.57, "rev-vdW-DF2": 1.42, "RPBE": -0.27}, {"member": "NH₃", "note": "[surface] + 2 NH₃ → [vacancy] + PdCl₂(NH₃)₂. In r²SCAN+rVV10 the vacancy can heal by 1.3 eV.", "r²SCAN+rVV10": 1.49, "HSE06-D3(BJ)": 1.87, "rev-vdW-DF2": 1.08, "RPBE": -0.5}, {"member": "NMe₃", "note": "[surface] + 2 NMe₃ → [vacancy] + PdCl₂(NMe₃)₂. In r²SCAN+rVV10 the vacancy can heal by 1.3 eV.", "r²SCAN+rVV10": 1.54, "HSE06-D3(BJ)": 2.07, "rev-vdW-DF2": 1.2, "RPBE": 0.18}, {"member": "N₂H₄", "note": "[surface] + 2 N₂H₄ → [vacancy] + PdCl₂(N₂H₄)₂. In r²SCAN+rVV10 the vacancy can heal by 1.3 eV.", "r²SCAN+rVV10": 1.07, "HSE06-D3(BJ)": 1.6, "rev-vdW-DF2": 0.69, "RPBE": -0.75}, {"member": "PEt₃", "note": "[surface] + 2 PEt₃ → [vacancy] + PdCl₂(PEt₃)₂. In r²SCAN+rVV10 the vacancy can heal by 1.3 eV.", "r²SCAN+rVV10": -0.12, "HSE06-D3(BJ)": 0.23, "rev-vdW-DF2": -0.39, "RPBE": -1.42}, {"member": "PMe₃", "note": "[surface] + 2 PMe₃ → [vacancy] + PdCl₂(PMe₃)₂. In r²SCAN+rVV10 the vacancy can heal by 1.3 eV.", "r²SCAN+rVV10": 0.07, "HSE06-D3(BJ)": 0.44, "rev-vdW-DF2": -0.2, "RPBE": -1.5}, {"member": "THF", "note": "[surface] + 2 THF → [vacancy] + PdCl₂(THF)₂. In r²SCAN+rVV10 the vacancy can heal by 1.3 eV.", "r²SCAN+rVV10": 2.65, "HSE06-D3(BJ)": 3.19, "rev-vdW-DF2": 2.32}]}, {"quantity": "the energy of the whole removal from the bulk crystal, in eV", "methods_and_checks": ["A model of a step in thermal atomic layer etching. Materials and reagents are varied systematically, so this pair needn't be a known or workable etch. Each value is the energy of its equation's right side less the left, so a large positive one is a very unfavourable step. What isn't in square brackets is a gas. Each gas is the one written molecule, though some would condense or form dimers, as those of Al and Ga do strongly. Plane-wave PAW DFT, with no zero-point terms. Learned potentials proposed the structures, r²SCAN+rVV10 converged them, and any other method is a single point on those. RPBE has no dispersion term, so can put a state that dispersion binds, as it does a large adsorbed molecule, far too high. This sort of step hasn't been checked against measurements on surfaces. With two or more ligands on the atom, one search alone can miss a far lower form. "], "members": [{"member": "CH₃CN", "note": "[Pd's share of the crystal] + 2 CH₃CN → PdCl₂(CH₃CN)₂.", "r²SCAN+rVV10": 0.1, "HSE06-D3(BJ)": 0.27, "rev-vdW-DF2": -0.03, "RPBE": -0.57}, {"member": "CO", "note": "[Pd's share of the crystal] + 2 CO → PdCl₂(CO)₂.", "r²SCAN+rVV10": -0.37, "HSE06-D3(BJ)": 0.03, "rev-vdW-DF2": -0.51, "RPBE": -1.16}, {"member": "NH₃", "note": "[Pd's share of the crystal] + 2 NH₃ → PdCl₂(NH₃)₂.", "r²SCAN+rVV10": -0.8, "HSE06-D3(BJ)": -0.67, "rev-vdW-DF2": -0.85, "RPBE": -1.4}, {"member": "NMe₃", "note": "[Pd's share of the crystal] + 2 NMe₃ → PdCl₂(NMe₃)₂.", "r²SCAN+rVV10": -0.75, "HSE06-D3(BJ)": -0.47, "rev-vdW-DF2": -0.73, "RPBE": -0.72}, {"member": "N₂H₄", "note": "[Pd's share of the crystal] + 2 N₂H₄ → PdCl₂(N₂H₄)₂.", "r²SCAN+rVV10": -1.22, "HSE06-D3(BJ)": -0.94, "rev-vdW-DF2": -1.24, "RPBE": -1.64}, {"member": "PEt₃", "note": "[Pd's share of the crystal] + 2 PEt₃ → PdCl₂(PEt₃)₂.", "r²SCAN+rVV10": -2.42, "HSE06-D3(BJ)": -2.32, "rev-vdW-DF2": -2.32, "RPBE": -2.32}, {"member": "PMe₃", "note": "[Pd's share of the crystal] + 2 PMe₃ → PdCl₂(PMe₃)₂.", "r²SCAN+rVV10": -2.23, "HSE06-D3(BJ)": -2.1, "rev-vdW-DF2": -2.14, "RPBE": -2.39}, {"member": "THF", "note": "[Pd's share of the crystal] + 2 THF → PdCl₂(THF)₂.", "r²SCAN+rVV10": 0.36, "HSE06-D3(BJ)": 0.65, "rev-vdW-DF2": 0.39, "RPBE": 0.19}], "agreement": {"margin": 0.03, "all methods but RPBE": {"on_each_member's_sign": {"agree": 6, "disagree": 0, "too_close_to_tell": 2}, "on_each_pair's_order": {"agree": 28, "disagree": 0}}, "all methods": {"on_each_member's_sign": {"agree": 6, "disagree": 1, "too_close_to_tell": 1}, "on_each_pair's_order": {"agree": 26, "disagree": 2}}, "HSE06-D3(BJ) against r²SCAN+rVV10": {"on_each_member's_sign": {"agree": 7, "disagree": 0, "too_close_to_tell": 1}, "on_each_pair's_order": {"agree": 28, "disagree": 0}, "mean_difference": 0.223, "mean_absolute_difference_as_percent_of_the_mean_size": 21.6, "mean_absolute_difference_in_changes_between_members_as_percent_of_their_mean_size": 10.3}, "rev-vdW-DF2 against r²SCAN+rVV10": {"on_each_member's_sign": {"agree": 7, "disagree": 0, "too_close_to_tell": 1}, "on_each_pair's_order": {"agree": 28, "disagree": 0}, "mean_difference": -0.0125, "mean_absolute_difference_as_percent_of_the_mean_size": 7.0, "mean_absolute_difference_in_changes_between_members_as_percent_of_their_mean_size": 9.1}, "RPBE against r²SCAN+rVV10": {"on_each_member's_sign": {"agree": 7, "disagree": 1}, "on_each_pair's_order": {"agree": 26, "disagree": 2}, "mean_difference": -0.335, "mean_absolute_difference_as_percent_of_the_mean_size": 35.6, "mean_absolute_difference_in_changes_between_members_as_percent_of_their_mean_size": 33.5}}}]}